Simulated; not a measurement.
{"material": "P-3m1 CaMg₂Sb₂(0001) on P-6m2 InSe(0001)", "family": "junctions of semiconductors and insulators", "design": {"substrate": "InSe P-6m2", "film": "CaMg2Sb2", "fit": 1}, "method": "One abrupt interface between two stoichiometric slabs in vacuum, at 0 K, with the film strained to the substrate. Indices are on the axes of each space group's standard setting. Each crystal was relaxed beforehand in r²SCAN+rVV10 in VASP. The learned potential PET-MAD ranked its faces and endings, and with D3 chose the arrangement, and but for magnetic metals and some other magnets set the film's thinning and inner displacements and each slab's far face, which DFT holds as they are. r²SCAN+rVV10 in our DFT code (PAW, 480 eV, dipole correction) relaxed up to 6 Å on each side of the interface, and the same atoms of each slab alone, for up to three pairs of endings. The values are those of the pair with the highest work of separation less the cost of its two cuts, which is the potential's less what the bare slabs gain in DFT. Band edges are those of the unstrained bulk crystals in HSE06, plus any spin–orbit shift from r²SCAN in VASP, lined up by the atoms' potentials in each slab's middle, and followed to the interface along any field there.", "check_against_measurements": {"summary": "The valence offsets were compared with published measurements on 103 pairs, whatever face was measured, and the conduction offsets on 40, many of them derived from measured gaps. They were 0.91 and 0.93 eV off (root mean square). Half of the valence offsets were within 0.38 eV, but 19 missed by over 1 eV, and the worst by 3.9 eV. Sorted afterwards, those with a face that is said to be made neutral by a partly filled plane, or with a warning of a field, did no better than predicting no change, and those with a gap of over 6 eV were about 1.2 eV off. The work and the dipole are unchecked. About a fifth of the library was added after this comparison: most of its magnets, ordered alloys and semimetals, every crystal of over 24 atoms, and those with Pr, Nd or a noble gas.", "properties": {"valence offset": {"bar": "missed, with a mean error in a change of 0.92 eV, against a bar of 0.35 and 1.76 for predicting no change", "least_change_taken_as_resolved": "0.95 eV"}, "conduction offset": {"bar": "missed, with a mean error in a change of 0.70 eV, against a bar of 0.35 and 1.42 for predicting no change", "least_change_taken_as_resolved": "0.95 eV"}}}, "warnings": ["Nothing tests how far the two crystals would react in time, or whether this interface could be grown. Other faces, endings or oxygen contents can give very different values."], "caution": "Some of these results are doubtful; see the notes after them.", "substrate": {"formula": "InSe", "space_group": "P-6m2", "lattice_lengths_A": [4.026, 4.026, 16.891], "face": "(0001)", "cells_in_the_ending": 1, "outer_planes_before_relaxing": "Se, In at 1.3 Å", "on_the_relaxed_bare_face": "each element's outermost atom lies at a depth of 0.0 Å for Se and 1.3 Å for In", "hse06_gap_eV": 1.1, "r2scan_rvv10_gap_without_spin_orbit_coupling_eV": 0.79, "spin_orbit_coupling_included": true, "bare_ionisation_energy_eV": 5.66, "bare_electron_affinity_eV": 4.56}, "film": {"formula": "CaMg2Sb2", "space_group": "P-3m1", "lattice_lengths_A": [4.652, 4.652, 7.538], "face": "(0001)", "cells_in_the_ending": 1, "outer_planes_before_relaxing": "Mg, Sb at 0.9 Å, Ca at 2.8 Å", "on_the_relaxed_bare_face": "each element's outermost atom lies at a depth of 0.0 Å for Mg, 0.6 Å for Sb and 2.6 Å for Ca", "note": "The lattice lengths are the unstrained crystal's, and the bare levels the strained film's.", "hse06_gap_eV": 1.17, "r2scan_rvv10_gap_without_spin_orbit_coupling_eV": 1.15, "spin_orbit_coupling_included": true, "bare_ionisation_energy_eV": 3.85, "bare_electron_affinity_eV": 2.68}, "fit": "3 cells of CaMg₂Sb₂(0001) on 4 of InSe(0001), with [01-10] along [11-20], in 56.1 Å² and 109 atoms; the film is strained by −0.1% and −0.1% in the plane and +0.1% along its normal", "values": {"valence_offset_eV": 1.44, "conduction_offset_eV": 1.52, "work_of_separation_J_per_m2": 0.32, "shortest_distance_across_A": 3.06, "interface_dipole_eV": -0.37, "alignment": "a broken gap (type III), with the lower conduction edge in InSe and the higher valence edge in CaMg₂Sb₂"}, "standard_errors": {"valence_offset_eV": 0.2, "conduction_offset_eV": 0.2, "interface_dipole_eV": 0.2}, "definitions": {"valence_offset_eV": "The film's valence edge less the substrate's.", "conduction_offset_eV": "The film's conduction edge less the substrate's.", "work_of_separation_J_per_m2": "The energy to part the interface into two relaxed slabs, with the film still strained.", "shortest_distance_across_A": "The shortest distance between an atom of the substrate and one of the film.", "interface_dipole_eV": "How far joining raises the film's levels against the substrate's, from where a common vacuum level puts them.", "standard_errors": "Rough allowances for tied endings, a field in a slab, charge in r²SCAN's bands or a semimetal's gap on the k-mesh. They aren't statistical, and leave out the method's own error."}, "search": ["the learned potential PET-MAD, with D3's dispersion, relaxed 32 placings, and has a work of separation of 0.46 J/m² for this one", "InSe ends, before relaxing and in one cell of its face, in Se, In at 1.3 Å", "CaMg₂Sb₂ ends, before relaxing and in one cell of its face, in Mg, Sb at 0.9 Å, Ca at 2.8 Å"], "other_endings": [], "bonding": "shortest distance across 3.06 Å (Mg–Se, the film's atom first); contacts within 1.17 times their covalent radii and 0.7 Å of both atoms' shortest: none", "structure": {"cell_A": [[8.052, 0.0, 0.0], [-4.026, 6.973, 0.0], [0.0, 0.0, 67.2]], "symbols": "Se In In Se Se In In Se Se In In Se Se In In Se Se In In Se Se In In Se Se In In Se Se In In Se Se In In Se Se In In Se Se In In Se Se In In Se Se In In Se Se In In Se Se In In Se Se In In Se Mg Sb Ca Sb Mg Mg Sb Ca Sb Mg Mg Sb Ca Sb Mg Mg Sb Ca Sb Mg Mg Sb Ca Sb Mg Mg Sb Ca Sb Mg Mg Sb Ca Sb Mg Mg Sb Ca Sb Mg Mg Sb Ca Sb Mg", "substrate_atoms": 64, "positions_from_the_learned_potential_A": [[0.0, 0.01, 6.75], [0.0, 2.33, 8.02], [0.0, 2.32, 10.81], [0.0, 0.0, 12.08], [2.01, 1.16, 15.2], [0.0, 0.0, 16.47], [0.0, 0.0, 19.26], [2.01, 1.16, 20.53], [0.0, 0.0, 23.65], [0.0, 2.32, 24.92], [0.0, 2.32, 27.7], [0.0, 0.0, 28.97], [2.01, 1.16, 32.09], [-4.02, 6.97, 33.35], [-3.93, 6.91, 36.15], [2.08, 1.26, 37.45], [-2.01, 3.49, 6.75], [-2.01, 5.82, 8.02], [-2.01, 5.81, 10.81], [-2.01, 3.49, 12.08], [0.0, 4.65, 15.2], [-2.01, 3.49, 16.47], [-2.01, 3.49, 19.26], [0.0, 4.65, 20.53], [-2.01, 3.49, 23.65], [-2.01, 5.81, 24.92], [-2.01, 5.81, 27.7], [-2.01, 3.49, 28.97], [0.0, 4.65, 32.09], [6.03, 3.48, 33.35], [5.97, 3.42, 36.15], [-0.12, 4.63, 37.45], [4.03, 0.01, 6.75], [4.03, 2.33, 8.02], [4.03, 2.32, 10.81], [4.03, -0.0, 12.08], [6.04, 1.16, 15.2], [4.03, -0.0, 16.47], [4.03, -0.0, 19.26], [6.04, 1.16, 20.53], [4.03, -0.0, 23.65], [4.03, 2.32, 24.92], [4.03, 2.32, 27.7], [4.03, -0.0, 28.97], [6.04, 1.16, 32.09], [4.02, 0.0, 33.34], [0.01, 6.96, 36.15], [6.12, 1.04, 37.45], [2.02, 3.49, 6.75], [2.02, 5.82, 8.02], [2.01, 5.81, 10.81], [2.01, 3.49, 12.08], [4.03, 4.65, 15.2], [2.01, 3.49, 16.47], [2.01, 3.49, 19.26], [4.03, 4.65, 20.53], [2.01, 3.49, 23.65], [2.01, 5.81, 24.92], [2.01, 5.81, 27.7], [2.01, 3.49, 28.97], [4.03, 4.65, 32.09], [2.01, 3.5, 33.35], [2.02, 3.56, 36.15], [4.03, 4.63, 37.53], [5.37, 2.32, 60.45], [2.68, 6.97, 59.85], [0.0, 2.32, 57.89], [5.37, 2.32, 56.07], [2.69, 6.96, 55.14], [5.37, 2.32, 53.16], [2.69, 6.96, 52.23], [0.0, 2.32, 50.38], [5.37, 2.32, 48.52], [2.69, 6.96, 47.59], [5.37, 2.32, 45.61], [2.68, 6.97, 44.72], [0.0, 2.31, 42.82], [5.35, 2.36, 41.03], [6.68, 0.04, 40.15], [1.34, 4.64, 60.45], [2.68, 2.32, 59.85], [4.03, 4.64, 57.89], [1.34, 4.64, 56.07], [2.69, 2.32, 55.14], [1.34, 4.64, 53.16], [2.69, 2.32, 52.23], [4.03, 4.64, 50.38], [1.34, 4.64, 48.52], [2.69, 2.32, 47.59], [1.34, 4.64, 45.61], [2.68, 2.31, 44.72], [4.03, 4.64, 42.86], [1.39, 4.64, 41.02], [2.66, 2.26, 40.16], [-2.69, 6.97, 60.45], [-1.34, 4.64, 59.85], [0.0, 6.97, 57.89], [-2.68, 6.96, 56.07], [-1.34, 4.64, 55.14], [-2.68, 6.96, 53.16], [-1.34, 4.64, 52.23], [0.0, 6.96, 50.38], [-2.68, 6.96, 48.52], [-1.34, 4.64, 47.59], [-2.68, 6.96, 45.61], [-1.34, 4.64, 44.72], [0.0, 6.96, 42.82], [-2.71, 6.93, 41.03], [-1.28, 4.65, 40.16]], "relaxed_positions_A": [[0.0, 0.01, 6.75], [0.0, 2.33, 8.02], [0.0, 2.32, 10.81], [0.0, 0.0, 12.08], [2.01, 1.16, 15.2], [0.0, 0.0, 16.47], [0.0, 0.0, 19.26], [2.01, 1.16, 20.53], [0.0, 0.0, 23.65], [0.0, 2.32, 24.92], [0.0, 2.32, 27.7], [0.0, 0.0, 28.97], [2.01, 1.16, 32.09], [-4.01, 6.97, 33.35], [-3.98, 6.94, 36.14], [2.05, 1.21, 37.43], [-2.01, 3.49, 6.75], [-2.01, 5.82, 8.02], [-2.01, 5.81, 10.81], [-2.01, 3.49, 12.08], [0.0, 4.65, 15.2], [-2.01, 3.49, 16.47], [-2.01, 3.49, 19.26], [0.0, 4.65, 20.53], [-2.01, 3.49, 23.65], [-2.01, 5.81, 24.92], [-2.01, 5.81, 27.7], [-2.01, 3.49, 28.97], [0.0, 4.65, 32.09], [6.03, 3.48, 33.35], [6.01, 3.46, 36.14], [-0.06, 4.63, 37.43], [4.03, 0.01, 6.75], [4.03, 2.33, 8.02], [4.03, 2.32, 10.81], [4.03, 0.0, 12.08], [6.04, 1.16, 15.2], [4.03, 0.0, 16.47], [4.03, 0.0, 19.26], [6.04, 1.16, 20.53], [4.03, 0.0, 23.65], [4.03, 2.32, 24.92], [4.03, 2.32, 27.7], [4.03, 0.0, 28.97], [6.04, 1.16, 32.09], [4.02, 0.0, 33.36], [0.01, 6.96, 36.15], [6.09, 1.09, 37.43], [2.02, 3.49, 6.75], [2.02, 5.82, 8.02], [2.01, 5.81, 10.81], [2.01, 3.49, 12.08], [4.03, 4.65, 15.2], [2.01, 3.49, 16.47], [2.01, 3.49, 19.26], [4.03, 4.65, 20.53], [2.01, 3.49, 23.65], [2.01, 5.81, 24.92], [2.01, 5.81, 27.7], [2.01, 3.49, 28.97], [4.03, 4.65, 32.09], [2.01, 3.5, 33.35], [2.03, 3.52, 36.14], [4.04, 4.64, 37.46], [5.37, 2.32, 60.48], [2.69, 6.97, 59.88], [0.01, 2.32, 57.93], [5.37, 2.32, 56.1], [2.69, 6.97, 55.17], [5.37, 2.32, 53.19], [2.69, 6.97, 52.26], [0.0, 2.32, 50.41], [5.37, 2.32, 48.55], [2.69, 6.97, 47.63], [5.37, 2.32, 45.65], [2.69, 6.97, 44.72], [0.0, 2.32, 42.87], [5.35, 2.36, 40.98], [6.69, 0.03, 40.23], [1.34, 4.65, 60.48], [2.69, 2.32, 59.88], [4.03, 4.64, 57.93], [1.35, 4.64, 56.1], [2.69, 2.32, 55.17], [1.35, 4.64, 53.19], [2.69, 2.32, 52.26], [4.03, 4.64, 50.41], [1.35, 4.64, 48.55], [2.69, 2.32, 47.63], [1.35, 4.64, 45.65], [2.69, 2.31, 44.72], [4.03, 4.64, 42.9], [1.39, 4.64, 40.98], [2.67, 2.28, 40.24], [-2.68, 6.97, 60.48], [-1.34, 4.64, 59.88], [0.01, 6.97, 57.93], [-2.68, 6.97, 56.1], [-1.34, 4.64, 55.17], [-2.68, 6.97, 53.19], [-1.34, 4.64, 52.26], [0.0, 6.97, 50.41], [-2.68, 6.97, 48.55], [-1.34, 4.64, 47.63], [-2.68, 6.97, 45.65], [-1.33, 4.64, 44.72], [0.0, 6.96, 42.87], [-2.7, 6.93, 40.98], [-1.29, 4.64, 40.23]], "largest_force_eV_per_A": 0.007}, "notes_on_the_results": {"warnings": ["In r²SCAN's narrower gaps the two crystals' bands overlap, so charge that passes between them may make the offsets too small."]}, "run_times": ["structure search with the learned potential PET-MAD and D3 (109 atoms): 95 s on 16 vCPUs (AMD EPYC).", "r²SCAN+rVV10 potentials and edges of a bulk crystal in our DFT code, 2 runs (5 to 8 atoms): 6 to 7 s each on 16 vCPUs (AMD EPYC, Intel Xeon).", "HSE06 band edges of a bulk crystal in our DFT code, 2 runs (5 to 8 atoms): 7 to 10 s each on 16 vCPUs (AMD EPYC).", "r²SCAN+rVV10 relaxation of a slab in our DFT code, 3 runs (45 to 109 atoms): 15 to 161 s each on 16 vCPUs (AMD EPYC).", "r²SCAN+rVV10 single point of a slab in our DFT code, 3 runs (45 to 109 atoms): 34 to 211 s each on 16 vCPUs (AMD EPYC)."]}